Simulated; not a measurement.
{"material": "Pnma LaYO₃(100) on I4₁/a BaMoO₄(001)", "family": "junctions of semiconductors and insulators", "design": {"substrate": "BaMoO4", "film": "LaYO3", "fit": 1}, "method": "One abrupt interface between two stoichiometric slabs in vacuum, at 0 K, with the film strained to the substrate. Indices are on the axes of each space group's standard setting. Each crystal was relaxed beforehand in r²SCAN+rVV10 in VASP. The learned potential PET-MAD ranked its faces and endings, and with D3 chose the arrangement, and but for magnetic metals and some other magnets set the film's thinning and inner displacements and each slab's far face, which DFT holds as they are. r²SCAN+rVV10 in our DFT code (PAW, 480 eV, dipole correction) relaxed up to 6 Å on each side of the interface, and the same atoms of each slab alone, for up to three pairs of endings. The values are those of the pair with the highest work of separation less the cost of its two cuts, which is the potential's less what the bare slabs gain in DFT. Band edges are those of the unstrained bulk crystals in HSE06, plus any spin–orbit shift from r²SCAN in VASP, lined up by the atoms' potentials in each slab's middle, and followed to the interface along any field there.", "check_against_measurements": {"summary": "The valence offsets were compared with published measurements on 103 pairs, whatever face was measured, and the conduction offsets on 40, many of them derived from measured gaps. They were 0.91 and 0.93 eV off (root mean square). Half of the valence offsets were within 0.38 eV, but 19 missed by over 1 eV, and the worst by 3.9 eV. Sorted afterwards, those with a face that is said to be made neutral by a partly filled plane, or with a warning of a field, did no better than predicting no change, and those with a gap of over 6 eV were about 1.2 eV off. The work and the dipole are unchecked. About a fifth of the library was added after this comparison: most of its magnets, ordered alloys and semimetals, every crystal of over 24 atoms, and those with Pr, Nd or a noble gas.", "properties": {"valence offset": {"bar": "missed, with a mean error in a change of 0.92 eV, against a bar of 0.35 and 1.76 for predicting no change", "least_change_taken_as_resolved": "0.95 eV"}, "conduction offset": {"bar": "missed, with a mean error in a change of 0.70 eV, against a bar of 0.35 and 1.42 for predicting no change", "least_change_taken_as_resolved": "0.95 eV"}}}, "known_limit": "Our DFT code often warns that a k-mesh, which is shifted off Γ, lacks the crystal's symmetry. For 107 bulk crystals with that warning, the HSE06 gaps were within 0.1 eV of VASP's. Its effect on the slabs is untested.", "warnings": ["Nothing tests how far the two crystals would react in time, or whether this interface could be grown. Other faces, endings or oxygen contents can give very different values."], "caution": "Some of these results are doubtful; see the notes after them.", "substrate": {"formula": "BaMoO4", "space_group": "I4_1/a", "lattice_lengths_A": [5.588, 5.588, 12.626], "face": "(001)", "cells_in_the_ending": 1, "outer_planes_before_relaxing": "O₂, BaMo at 1.0 Å, O₂ at 2.0 Å", "on_the_relaxed_bare_face": "each element's outermost atom lies at a depth of 0.0 Å for O, 0.9 Å for Ba and 1.0 Å for Mo", "hse06_gap_eV": 5.52, "r2scan_rvv10_gap_without_spin_orbit_coupling_eV": 4.45, "spin_orbit_coupling_included": true, "bare_ionisation_energy_eV": 7.99, "bare_electron_affinity_eV": 2.47}, "film": {"formula": "LaYO3", "space_group": "Pnma", "lattice_lengths_A": [6.075, 8.487, 5.868], "face": "(100)", "cells_in_the_ending": 1, "outer_planes_before_relaxing": "O₂, LaO at 0.8 Å, Y₂ at 1.2 Å, LaO at 1.5 Å", "on_the_relaxed_bare_face": "each element's outermost atom lies at a depth of 0.0 Å for O, 0.6 Å for La and 0.9 Å for Y", "note": "The lattice lengths are the unstrained crystal's, and the bare levels the strained film's.", "hse06_gap_eV": 6.36, "r2scan_rvv10_gap_without_spin_orbit_coupling_eV": 4.99, "spin_orbit_coupling_included": true, "bare_ionisation_energy_eV": 6.6, "bare_electron_affinity_eV": 0.25}, "fit": "2 cells of LaYO₃(100) on 3 of BaMoO₄(001), with [001] along [100], in 93.7 Å² and 228 atoms; the film is strained by −1.2% and −4.8% in the plane and +2.6% along its normal", "values": {"valence_offset_eV": 1.43, "conduction_offset_eV": 2.26, "work_of_separation_J_per_m2": 0.92, "shortest_distance_across_A": 2.43, "interface_dipole_eV": 0.04, "alignment": "staggered (type II), with the lower conduction edge in BaMoO₄ and the higher valence edge in LaYO₃"}, "standard_errors": {}, "definitions": {"valence_offset_eV": "The film's valence edge less the substrate's.", "conduction_offset_eV": "The film's conduction edge less the substrate's.", "work_of_separation_J_per_m2": "The energy to part the interface into two relaxed slabs, with the film still strained.", "shortest_distance_across_A": "The shortest distance between an atom of the substrate and one of the film.", "interface_dipole_eV": "How far joining raises the film's levels against the substrate's, from where a common vacuum level puts them."}, "search": ["the learned potential PET-MAD, with D3's dispersion, relaxed 32 placings, and has a work of separation of 1.03 J/m² for this one", "BaMoO₄ ends, before relaxing and in one cell of its face, in O₂, BaMo at 1.0 Å, O₂ at 2.0 Å", "LaYO₃ ends, before relaxing and in one cell of its face, in O₂, LaO at 0.8 Å, Y₂ at 1.2 Å, LaO at 1.5 Å"], "other_endings": [], "bonding": "shortest distance across 2.43 Å (Y–O, the film's atom first); contacts within 1.17 times their covalent radii and 0.7 Å of both atoms' shortest: Y–O 3.2 per nm² at 2.43–2.44 Å, La–O 4.3 per nm² at 2.55–2.93 Å, O–Ba 4.3 per nm² at 2.57–2.83 Å", "structure": {"cell_A": [[5.588, 0.0, 0.0], [0.0, 16.765, 0.0], [0.0, 0.0, 50.4]], "symbols": "O O Ba Mo O O O O Ba Mo O O O O Ba Mo O O O O Ba Mo O O O O Ba Mo O O O O Ba Mo O O O O Ba Mo O O O O Ba Mo O O O O Ba Mo O O O O Ba Mo O O O O Ba Mo O O O O Ba Mo O O O O Ba Mo O O O O Ba Mo O O O O Ba Mo O O O O Ba Mo O O O O Ba Mo O O O O Ba Mo O O O O O La Y Y La O O O O O O La Y Y La O O O O O O La Y Y La O O O O O O La Y Y La O O O O O O La Y Y La O O O O O O La Y Y La O O O O O O La Y Y La O O O O O O La Y Y La O O O O O O La Y Y La O O O O O O La Y Y La O O O O O O La Y Y La O O O O O O La Y Y La O O O", "substrate_atoms": 108, "positions_from_the_learned_potential_A": [[1.22, 3.56, 6.89], [4.35, 2.03, 6.89], [2.79, 16.76, 7.82], [5.58, 2.79, 7.88], [4.81, 4.1, 8.82], [0.78, 1.48, 8.82], [3.49, 1.49, 9.99], [2.09, 4.09, 9.99], [5.59, 0.0, 10.97], [2.79, 2.79, 10.97], [1.5, 2.1, 11.96], [4.09, 3.49, 11.96], [4.09, 0.69, 13.13], [1.5, 4.9, 13.13], [0.0, 2.79, 14.12], [2.79, 0.0, 14.12], [2.1, 1.3, 15.12], [3.49, 4.29, 15.12], [0.69, 4.29, 16.29], [4.9, 1.3, 16.29], [2.79, 2.79, 17.28], [0.0, 0.0, 17.28], [4.29, 4.9, 18.27], [1.3, 0.69, 18.27], [1.3, 3.49, 19.44], [4.29, 2.1, 19.44], [2.83, 16.74, 20.41], [0.01, 2.79, 20.4], [4.81, 4.02, 21.42], [0.71, 1.45, 21.34], [3.43, 1.66, 23.2], [1.97, 4.0, 22.26], [0.14, 0.26, 23.54], [2.51, 3.1, 23.67], [1.01, 2.62, 24.44], [3.33, 4.34, 24.67], [1.22, 9.15, 6.89], [4.35, 7.62, 6.89], [2.79, 5.59, 7.82], [5.58, 8.38, 7.88], [4.81, 9.69, 8.82], [0.78, 7.07, 8.82], [3.49, 7.08, 9.99], [2.09, 9.68, 9.99], [5.59, 5.59, 10.97], [2.79, 8.38, 10.97], [1.5, 7.69, 11.96], [4.09, 9.07, 11.96], [4.09, 6.28, 13.13], [1.5, 10.48, 13.13], [0.0, 8.38, 14.12], [2.79, 5.59, 14.12], [2.1, 6.89, 15.12], [3.49, 9.88, 15.12], [0.69, 9.88, 16.29], [4.9, 6.89, 16.29], [2.79, 8.38, 17.28], [0.0, 5.59, 17.28], [4.29, 10.48, 18.27], [1.3, 6.28, 18.27], [1.3, 9.07, 19.44], [4.29, 7.69, 19.44], [2.79, 5.61, 20.31], [5.58, 8.39, 20.44], [4.85, 9.66, 21.44], [0.72, 7.11, 21.46], [3.55, 7.02, 22.44], [1.9, 9.55, 22.64], [5.47, 5.39, 23.52], [2.63, 8.15, 23.44], [1.5, 7.21, 24.46], [3.77, 8.83, 24.59], [1.22, 14.74, 6.89], [4.35, 13.2, 6.89], [2.79, 11.18, 7.82], [5.58, 13.97, 7.88], [4.81, 15.27, 8.82], [0.78, 12.66, 8.82], [3.49, 12.67, 9.99], [2.09, 15.27, 9.99], [5.59, 11.18, 10.97], [2.79, 13.97, 10.97], [1.5, 13.28, 11.96], [4.09, 14.66, 11.96], [4.09, 11.87, 13.13], [1.5, 16.07, 13.13], [0.0, 13.97, 14.12], [2.79, 11.18, 14.12], [2.1, 12.48, 15.12], [3.49, 15.47, 15.12], [0.69, 15.47, 16.29], [4.9, 12.48, 16.29], [2.79, 13.97, 17.28], [0.0, 11.18, 17.28], [4.29, 16.07, 18.27], [1.3, 11.87, 18.27], [1.3, 14.66, 19.44], [4.29, 13.28, 19.44], [2.78, 11.18, 20.46], [0.01, 13.95, 20.43], [4.92, 15.24, 21.44], [0.67, 12.67, 21.46], [3.53, 12.63, 22.81], [2.42, 15.43, 22.88], [5.53, 10.96, 23.94], [3.33, 14.15, 23.7], [2.44, 13.78, 25.2], [4.89, 14.71, 24.3], [2.95, 4.71, 43.51], [2.95, 8.64, 43.51], [0.21, 6.67, 43.04], [3.63, 2.48, 42.95], [0.95, 8.68, 42.62], [0.95, 4.67, 42.62], [3.62, 6.68, 42.44], [1.39, 2.48, 42.5], [4.78, 3.95, 41.41], [4.78, 1.02, 41.4], [1.83, 5.12, 40.73], [1.83, 8.23, 40.73], [4.37, 6.68, 40.0], [0.7, 2.49, 39.97], [3.66, 8.76, 39.58], [3.65, 4.59, 39.58], [0.95, 6.68, 39.16], [2.93, 2.49, 39.22], [5.4, 3.99, 38.35], [5.4, 0.98, 38.35], [2.6, 5.17, 37.66], [2.61, 8.19, 37.65], [0.12, 6.68, 36.82], [3.75, 2.48, 36.82], [0.84, 8.77, 36.45], [0.85, 4.58, 36.45], [3.52, 6.68, 36.07], [1.57, 2.49, 36.07], [4.67, 3.99, 35.24], [4.67, 0.98, 35.24], [1.88, 5.17, 34.54], [1.87, 8.19, 34.54], [4.36, 6.68, 33.71], [0.73, 2.48, 33.71], [3.64, 8.77, 33.33], [3.64, 4.58, 33.33], [0.96, 6.68, 32.96], [2.92, 2.49, 32.95], [5.4, 3.99, 32.12], [5.4, 0.98, 32.12], [2.6, 5.17, 31.43], [2.61, 8.19, 31.42], [0.15, 6.67, 30.54], [3.76, 2.51, 30.57], [0.85, 8.77, 30.23], [0.88, 4.57, 30.17], [3.51, 6.71, 29.77], [1.58, 2.48, 29.73], [4.68, 4.01, 28.96], [4.59, 0.89, 29.09], [2.04, 5.26, 28.38], [2.03, 8.25, 28.41], [4.19, 6.74, 27.26], [0.8, 2.54, 27.22], [3.75, 8.92, 27.01], [3.73, 4.56, 27.04], [0.89, 6.82, 26.9], [3.0, 2.45, 26.79], [0.21, 4.6, 26.23], [0.07, 0.47, 26.16], [2.95, 13.09, 43.51], [2.95, 0.26, 43.51], [0.21, 15.06, 43.04], [3.63, 10.87, 42.95], [0.95, 0.29, 42.62], [0.95, 13.05, 42.62], [3.62, 15.06, 42.44], [1.39, 10.87, 42.5], [4.78, 12.33, 41.41], [4.78, 9.4, 41.4], [1.83, 13.5, 40.73], [1.83, 16.61, 40.73], [4.37, 15.06, 40.0], [0.7, 10.87, 39.97], [3.66, 0.38, 39.58], [3.65, 12.97, 39.58], [0.95, 15.06, 39.16], [2.93, 10.87, 39.22], [5.4, 12.37, 38.35], [5.4, 9.36, 38.35], [2.6, 13.55, 37.66], [2.61, 16.57, 37.65], [0.12, 15.06, 36.82], [3.75, 10.87, 36.82], [0.84, 0.39, 36.45], [0.85, 12.96, 36.45], [3.52, 15.06, 36.07], [1.57, 10.87, 36.07], [4.67, 12.38, 35.24], [4.67, 9.36, 35.24], [1.88, 13.55, 34.54], [1.87, 16.57, 34.54], [4.36, 15.06, 33.71], [0.73, 10.87, 33.71], [3.64, 0.39, 33.33], [3.64, 12.96, 33.33], [0.96, 15.06, 32.96], [2.92, 10.87, 32.95], [5.4, 12.37, 32.12], [5.4, 9.36, 32.12], [2.6, 13.55, 31.43], [2.61, 16.57, 31.42], [0.13, 15.07, 30.62], [3.75, 10.86, 30.6], [0.87, 0.39, 30.17], [0.83, 12.99, 30.24], [3.51, 15.02, 29.82], [1.55, 10.88, 29.97], [4.58, 12.45, 29.09], [4.67, 9.33, 29.01], [1.86, 13.48, 28.33], [1.92, 16.44, 28.33], [4.24, 15.01, 27.46], [0.81, 10.9, 27.61], [3.71, 0.42, 27.23], [3.64, 12.86, 27.09], [0.79, 14.9, 26.77], [2.91, 10.88, 26.73], [5.55, 12.51, 26.14], [0.23, 9.17, 26.28]], "relaxed_positions_A": [[1.22, 3.56, 6.89], [4.35, 2.03, 6.89], [2.79, 16.76, 7.82], [5.58, 2.79, 7.88], [4.81, 4.1, 8.82], [0.78, 1.48, 8.82], [3.49, 1.49, 9.99], [2.09, 4.09, 9.99], [5.59, 0.0, 10.97], [2.79, 2.79, 10.97], [1.5, 2.1, 11.96], [4.09, 3.49, 11.96], [4.09, 0.69, 13.13], [1.5, 4.9, 13.13], [0.0, 2.79, 14.12], [2.79, 0.0, 14.12], [2.1, 1.3, 15.12], [3.49, 4.29, 15.12], [0.69, 4.29, 16.29], [4.9, 1.3, 16.29], [2.79, 2.79, 17.28], [0.0, 0.0, 17.28], [4.29, 4.9, 18.27], [1.3, 0.69, 18.27], [1.3, 3.49, 19.44], [4.29, 2.1, 19.44], [2.83, 16.74, 20.46], [0.01, 2.79, 20.42], [4.81, 4.01, 21.43], [0.69, 1.43, 21.34], [3.42, 1.63, 23.17], [1.94, 3.97, 22.23], [0.13, 0.26, 23.59], [2.5, 3.08, 23.64], [1.0, 2.62, 24.41], [3.3, 4.34, 24.62], [1.22, 9.15, 6.89], [4.35, 7.62, 6.89], [2.79, 5.59, 7.82], [5.58, 8.38, 7.88], [4.81, 9.69, 8.82], [0.78, 7.07, 8.82], [3.49, 7.08, 9.99], [2.09, 9.68, 9.99], [5.59, 5.59, 10.97], [2.79, 8.38, 10.97], [1.5, 7.69, 11.96], [4.09, 9.07, 11.96], [4.09, 6.28, 13.13], [1.5, 10.48, 13.13], [0.0, 8.38, 14.12], [2.79, 5.59, 14.12], [2.1, 6.89, 15.12], [3.49, 9.88, 15.12], [0.69, 9.88, 16.29], [4.9, 6.89, 16.29], [2.79, 8.38, 17.28], [0.0, 5.59, 17.28], [4.29, 10.48, 18.27], [1.3, 6.28, 18.27], [1.3, 9.07, 19.44], [4.29, 7.69, 19.44], [2.79, 5.61, 20.35], [5.58, 8.38, 20.45], [4.85, 9.65, 21.44], [0.71, 7.09, 21.44], [3.55, 7.01, 22.45], [1.87, 9.52, 22.59], [5.48, 5.36, 23.57], [2.6, 8.14, 23.43], [1.49, 7.21, 24.46], [3.73, 8.86, 24.57], [1.22, 14.74, 6.89], [4.35, 13.2, 6.89], [2.79, 11.18, 7.82], [5.58, 13.97, 7.88], [4.81, 15.27, 8.82], [0.78, 12.66, 8.82], [3.49, 12.67, 9.99], [2.09, 15.27, 9.99], [5.59, 11.18, 10.97], [2.79, 13.97, 10.97], [1.5, 13.28, 11.96], [4.09, 14.66, 11.96], [4.09, 11.87, 13.13], [1.5, 16.07, 13.13], [0.0, 13.97, 14.12], [2.79, 11.18, 14.12], [2.1, 12.48, 15.12], [3.49, 15.47, 15.12], [0.69, 15.47, 16.29], [4.9, 12.48, 16.29], [2.79, 13.97, 17.28], [0.0, 11.18, 17.28], [4.29, 16.07, 18.27], [1.3, 11.87, 18.27], [1.3, 14.66, 19.44], [4.29, 13.28, 19.44], [2.78, 11.17, 20.52], [0.01, 13.95, 20.44], [4.92, 15.24, 21.44], [0.67, 12.67, 21.45], [3.52, 12.61, 22.81], [2.4, 15.41, 22.85], [5.51, 10.93, 24.02], [3.31, 14.14, 23.69], [2.42, 13.79, 25.18], [4.85, 14.71, 24.29], [2.94, 4.71, 43.5], [2.94, 8.64, 43.5], [0.2, 6.67, 43.03], [3.63, 2.48, 42.94], [0.95, 8.68, 42.6], [0.95, 4.67, 42.61], [3.61, 6.67, 42.43], [1.39, 2.48, 42.49], [4.77, 3.95, 41.4], [4.77, 1.02, 41.39], [1.83, 5.11, 40.71], [1.83, 8.23, 40.71], [4.36, 6.67, 39.98], [0.7, 2.48, 39.95], [3.65, 8.76, 39.56], [3.65, 4.59, 39.56], [0.95, 6.67, 39.15], [2.93, 2.48, 39.21], [5.39, 3.99, 38.34], [5.4, 0.98, 38.34], [2.6, 5.17, 37.65], [2.6, 8.18, 37.64], [0.12, 6.68, 36.81], [3.75, 2.48, 36.81], [0.84, 8.77, 36.43], [0.84, 4.58, 36.44], [3.52, 6.68, 36.06], [1.56, 2.48, 36.06], [4.66, 3.99, 35.23], [4.66, 0.97, 35.23], [1.87, 5.17, 34.53], [1.87, 8.19, 34.52], [4.35, 6.68, 33.7], [0.72, 2.48, 33.69], [3.63, 8.77, 33.32], [3.63, 4.58, 33.32], [0.95, 6.68, 32.94], [2.91, 2.48, 32.94], [5.39, 3.99, 32.11], [5.4, 0.98, 32.11], [2.6, 5.17, 31.42], [2.6, 8.18, 31.41], [0.15, 6.67, 30.47], [3.75, 2.51, 30.57], [0.85, 8.77, 30.23], [0.87, 4.56, 30.16], [3.49, 6.71, 29.76], [1.58, 2.48, 29.7], [4.68, 4.02, 28.92], [4.62, 0.92, 29.04], [2.02, 5.23, 28.36], [2.02, 8.28, 28.39], [4.14, 6.74, 27.18], [0.79, 2.53, 27.24], [3.73, 8.93, 27.0], [3.71, 4.55, 27.01], [0.86, 6.82, 26.92], [3.0, 2.44, 26.7], [0.18, 4.6, 26.19], [0.07, 0.48, 26.15], [2.94, 13.09, 43.5], [2.94, 0.25, 43.5], [0.2, 15.06, 43.03], [3.63, 10.86, 42.94], [0.95, 0.29, 42.6], [0.95, 13.05, 42.61], [3.61, 15.06, 42.43], [1.39, 10.86, 42.49], [4.77, 12.33, 41.4], [4.77, 9.4, 41.39], [1.83, 13.5, 40.71], [1.83, 16.61, 40.71], [4.36, 15.06, 39.98], [0.7, 10.87, 39.95], [3.65, 0.38, 39.56], [3.65, 12.97, 39.56], [0.95, 15.06, 39.15], [2.93, 10.87, 39.21], [5.39, 12.37, 38.34], [5.4, 9.36, 38.34], [2.6, 13.55, 37.65], [2.6, 16.57, 37.64], [0.12, 15.06, 36.81], [3.75, 10.87, 36.81], [0.84, 0.39, 36.43], [0.84, 12.96, 36.44], [3.52, 15.06, 36.06], [1.56, 10.87, 36.06], [4.66, 12.38, 35.23], [4.66, 9.36, 35.23], [1.87, 13.55, 34.53], [1.87, 16.57, 34.52], [4.35, 15.06, 33.7], [0.72, 10.87, 33.69], [3.63, 0.39, 33.32], [3.63, 12.96, 33.32], [0.95, 15.06, 32.94], [2.91, 10.87, 32.94], [5.39, 12.37, 32.11], [5.4, 9.36, 32.11], [2.6, 13.55, 31.42], [2.6, 16.57, 31.41], [0.13, 15.07, 30.55], [3.75, 10.86, 30.6], [0.87, 0.4, 30.17], [0.82, 12.98, 30.24], [3.5, 15.02, 29.81], [1.54, 10.88, 29.96], [4.59, 12.45, 29.05], [4.68, 9.32, 28.98], [1.85, 13.46, 28.32], [1.92, 16.47, 28.31], [4.2, 15.01, 27.41], [0.81, 10.9, 27.61], [3.7, 0.43, 27.21], [3.63, 12.86, 27.08], [0.78, 14.91, 26.79], [2.9, 10.89, 26.66], [5.54, 12.5, 26.11], [0.2, 9.19, 26.23]], "largest_force_eV_per_A": 0.044}, "notes_on_the_results": {"warnings": ["The joined cell has rearranged, moving an atom of O in BaMoO₄ by 1.2 Å, and another search could end elsewhere."]}, "run_times": ["structure search with the learned potential PET-MAD and D3 (228 atoms): 550 s on 16 vCPUs (AMD EPYC).", "r²SCAN+rVV10 potentials and edges of a bulk crystal in our DFT code, 2 runs (12 to 20 atoms): 6 to 8 s each on 16 vCPUs (AMD EPYC).", "HSE06 band edges of a bulk crystal in our DFT code (12 atoms): 9 s on 16 vCPUs (AMD EPYC).", "HSE06 band edges of a bulk crystal in our DFT code (20 atoms): 29 s on 60 vCPUs (AMD EPYC).", "r²SCAN+rVV10 relaxation of a slab in our DFT code, 3 runs (108 to 228 atoms): 39 to 3,277 s each on 16 vCPUs (AMD EPYC, Intel Xeon).", "r²SCAN+rVV10 single point of a slab in our DFT code, 3 runs (108 to 228 atoms): 34 to 690 s each on 16 vCPUs (AMD EPYC, Intel Xeon)."]}